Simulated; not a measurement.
{"material": "Fm-3m Li₂S(111) on P6₃mc InN(10-10)", "family": "junctions of semiconductors and insulators", "design": {"substrate": "InN", "film": "Li2S", "fit": 1}, "method": "One abrupt interface between two stoichiometric slabs in vacuum, at 0 K, with the film strained to the substrate. Indices are on the axes of each space group's standard setting. Each crystal was relaxed beforehand in r²SCAN+rVV10 in VASP. The learned potential PET-MAD ranked its faces and endings, and with D3 chose the arrangement, and but for magnetic metals and some other magnets set the film's thinning and inner displacements and each slab's far face, which DFT holds as they are. r²SCAN+rVV10 in our DFT code (PAW, 480 eV, dipole correction) relaxed up to 6 Å on each side of the interface, and the same atoms of each slab alone, for up to three pairs of endings. The values are those of the pair with the highest work of separation less the cost of its two cuts, which is the potential's less what the bare slabs gain in DFT. Band edges are those of the unstrained bulk crystals in HSE06, plus any spin–orbit shift from r²SCAN in VASP, lined up by the atoms' potentials in each slab's middle, and followed to the interface along any field there.", "check_against_measurements": {"summary": "The valence offsets were compared with published measurements on 103 pairs, whatever face was measured, and the conduction offsets on 40, many of them derived from measured gaps. They were 0.91 and 0.93 eV off (root mean square). Half of the valence offsets were within 0.38 eV, but 19 missed by over 1 eV, and the worst by 3.9 eV. Sorted afterwards, those with a face that is said to be made neutral by a partly filled plane, or with a warning of a field, did no better than predicting no change, and those with a gap of over 6 eV were about 1.2 eV off. The work and the dipole are unchecked. About a fifth of the library was added after this comparison: most of its magnets, ordered alloys and semimetals, every crystal of over 24 atoms, and those with Pr, Nd or a noble gas.", "properties": {"valence offset": {"bar": "missed, with a mean error in a change of 0.92 eV, against a bar of 0.35 and 1.76 for predicting no change", "least_change_taken_as_resolved": "0.95 eV"}, "conduction offset": {"bar": "missed, with a mean error in a change of 0.70 eV, against a bar of 0.35 and 1.42 for predicting no change", "least_change_taken_as_resolved": "0.95 eV"}}}, "known_limit": "Our DFT code often warns that a k-mesh, which is shifted off Γ, lacks the crystal's symmetry. For 107 bulk crystals with that warning, the HSE06 gaps were within 0.1 eV of VASP's. Its effect on the slabs is untested.", "warnings": ["Nothing tests how far the two crystals would react in time, or whether this interface could be grown. Other faces, endings or oxygen contents can give very different values."], "caution": "Some of these results are doubtful; see the notes after them.", "substrate": {"formula": "InN", "space_group": "P6_3mc", "lattice_lengths_A": [3.54, 3.54, 5.723], "face": "(10-10)", "cells_in_the_ending": 1, "outer_planes_before_relaxing": "InN, InN at 1.0 Å", "on_the_relaxed_bare_face": "each element's outermost atom lies at a depth of 0.0 Å for N and 0.3 Å for In", "hse06_gap_eV": 0.68, "r2scan_rvv10_gap_without_spin_orbit_coupling_eV": 0.04, "spin_orbit_coupling_included": true, "bare_ionisation_energy_eV": 5.9, "bare_electron_affinity_eV": 5.21}, "film": {"formula": "Li2S", "space_group": "Fm-3m", "lattice_lengths_A": [5.66, 5.66, 5.66], "face": "(111)", "cells_in_the_ending": 1, "outer_planes_before_relaxing": "Li, S at 0.8 Å, Li at 1.6 Å", "on_the_relaxed_bare_face": "each element's outermost atom lies at a depth of 0.0 Å for Li and 0.7 Å for S", "note": "The lattice lengths are the unstrained crystal's, and the bare levels the strained film's.", "hse06_gap_eV": 4.32, "r2scan_rvv10_gap_without_spin_orbit_coupling_eV": 3.8, "spin_orbit_coupling_included": false, "bare_ionisation_energy_eV": 5.0, "bare_electron_affinity_eV": 0.68}, "fit": "3 cells of Li₂S(111) on 2 of InN(10-10), with [11-2] along [1-21-3], in 40.5 Å² and 118 atoms; the film is strained by +2.1% and −4.7% in the plane and +0.8% along its normal", "values": {"valence_offset_eV": -0.79, "conduction_offset_eV": 2.85, "work_of_separation_J_per_m2": 0.87, "shortest_distance_across_A": 1.94, "interface_dipole_eV": -1.69, "alignment": "straddling (type I), with the lower conduction edge in InN and the higher valence edge in InN"}, "standard_errors": {}, "definitions": {"valence_offset_eV": "The film's valence edge less the substrate's.", "conduction_offset_eV": "The film's conduction edge less the substrate's.", "work_of_separation_J_per_m2": "The energy to part the interface into two relaxed slabs, with the film still strained.", "shortest_distance_across_A": "The shortest distance between an atom of the substrate and one of the film.", "interface_dipole_eV": "How far joining raises the film's levels against the substrate's, from where a common vacuum level puts them."}, "search": ["the learned potential PET-MAD, with D3's dispersion, relaxed 32 placings, and has a work of separation of 0.95 J/m² for this one", "InN ends, before relaxing and in one cell of its face, in InN, InN at 1.0 Å", "Li₂S ends, before relaxing and in one cell of its face, in Li, S at 0.8 Å, Li at 1.6 Å"], "other_endings": [], "bonding": "shortest distance across 1.94 Å (Li–N, the film's atom first); contacts within 1.17 times their covalent radii and 0.7 Å of both atoms' shortest: Li–N 4.9 per nm² at 1.94–1.98 Å, S–In 2.5 per nm² at 2.76 Å, Li–In 2.5 per nm² at 2.96 Å", "structure": {"cell_A": [[3.54, 5.723, 0.0], [-3.54, 5.723, 0.0], [0.0, 0.0, 56.0]], "symbols": "In N In N In N In N In N In N In N In N In N In N In N In N In N In N In N In N In N In N In N In N In N In N In N In N In N In N In N In N In N In N In N In N Li S Li Li S Li Li S Li Li S Li Li S Li Li S Li Li S Li Li S Li Li S Li Li S Li Li S Li Li S Li Li S Li Li S Li Li S Li Li S Li Li S Li Li S Li", "substrate_atoms": 64, "positions_from_the_learned_potential_A": [[-1.77, 5.55, 7.04], [1.77, 3.54, 6.75], [-0.0, 2.88, 7.69], [-0.0, 0.72, 7.77], [-0.0, 5.71, 9.87], [-0.0, 9.28, 9.8], [1.77, 2.89, 10.82], [-1.77, 6.44, 10.83], [-1.77, 5.73, 12.88], [1.77, 3.57, 12.88], [0.0, 2.87, 13.9], [0.0, 0.7, 13.9], [-0.0, 5.73, 15.94], [-0.0, 9.29, 15.94], [1.77, 2.87, 16.96], [-1.77, 6.43, 16.96], [-1.77, 5.73, 19.01], [1.77, 3.57, 19.01], [0.0, 2.87, 20.03], [0.0, 0.7, 20.03], [-0.0, 5.73, 22.07], [-0.0, 9.29, 22.07], [1.77, 2.87, 23.1], [-1.77, 6.43, 23.1], [-1.78, 5.75, 25.15], [1.79, 3.57, 25.14], [0.01, 2.86, 26.12], [-0.01, 0.7, 26.15], [0.05, 5.75, 28.22], [0.0, 9.31, 28.24], [-1.72, 8.32, 28.97], [-1.81, 6.26, 29.15], [1.77, 5.55, 7.04], [-1.77, 3.54, 6.75], [-0.0, 8.6, 7.69], [-0.0, 6.45, 7.77], [-0.0, 11.44, 9.87], [-0.0, 3.56, 9.8], [-1.77, 2.89, 10.82], [1.77, 6.44, 10.83], [1.77, 5.73, 12.88], [-1.77, 3.57, 12.88], [0.0, 8.6, 13.9], [0.0, 6.43, 13.9], [-0.0, 0.01, 15.94], [-0.0, 3.57, 15.94], [-1.77, 2.87, 16.96], [1.77, 6.43, 16.96], [1.77, 5.73, 19.01], [-1.77, 3.57, 19.01], [0.0, 8.6, 20.03], [0.0, 6.43, 20.03], [-0.0, 0.01, 22.07], [-0.0, 3.57, 22.07], [-1.77, 2.87, 23.1], [1.77, 6.43, 23.1], [1.76, 5.74, 25.13], [-1.76, 3.58, 25.14], [0.02, 8.59, 26.14], [-0.0, 6.43, 26.15], [3.43, 5.75, 28.24], [0.11, 3.59, 28.18], [-1.68, 2.95, 29.13], [1.73, 6.58, 29.17], [-0.78, 7.23, 49.25], [1.57, 7.23, 48.56], [0.38, 1.51, 47.68], [1.59, 7.23, 46.09], [0.39, 1.51, 45.24], [-0.81, 7.23, 44.42], [0.41, 1.51, 42.8], [-0.79, 7.23, 41.97], [1.55, 7.23, 41.13], [-0.77, 7.23, 39.51], [1.57, 7.23, 38.67], [0.37, 1.51, 37.84], [1.59, 7.23, 36.22], [0.37, 1.53, 35.39], [-0.83, 7.27, 34.57], [0.35, 1.45, 32.92], [-0.84, 3.4, 31.77], [1.49, 6.76, 31.09], [-0.78, 3.42, 49.25], [1.57, 3.42, 48.56], [0.38, 9.14, 47.68], [1.59, 3.41, 46.09], [0.39, 9.14, 45.24], [-0.81, 3.42, 44.42], [0.41, 9.14, 42.8], [-0.79, 3.42, 41.97], [1.55, 3.42, 41.13], [-0.77, 3.42, 39.51], [1.57, 3.42, 38.67], [0.37, 9.14, 37.84], [1.59, 3.42, 36.22], [0.41, 9.14, 35.41], [-0.84, 3.41, 34.56], [0.5, 9.13, 32.87], [2.77, 5.27, 32.24], [1.54, 3.46, 31.76], [2.76, 5.32, 49.25], [-1.97, 5.32, 48.56], [0.38, 5.33, 47.68], [-1.95, 5.32, 46.09], [0.39, 5.32, 45.24], [2.73, 5.32, 44.42], [0.41, 5.32, 42.8], [2.75, 5.32, 41.97], [-1.99, 5.32, 41.13], [2.77, 5.32, 39.51], [-1.97, 5.32, 38.67], [0.37, 5.32, 37.84], [-1.95, 5.32, 36.22], [0.36, 5.31, 35.39], [2.73, 5.3, 34.59], [0.34, 5.38, 32.96], [-0.79, 7.28, 32.19], [-1.98, 5.62, 31.01]], "relaxed_positions_A": [[-1.77, 5.55, 7.04], [1.77, 3.54, 6.75], [0.0, 2.88, 7.69], [-0.0, 0.72, 7.77], [-0.0, 5.71, 9.87], [-0.0, 9.28, 9.8], [1.77, 2.89, 10.82], [-1.77, 6.44, 10.83], [-1.77, 5.73, 12.88], [1.77, 3.57, 12.88], [0.0, 2.87, 13.9], [0.0, 0.7, 13.9], [0.0, 5.73, 15.94], [0.0, 9.29, 15.94], [1.77, 2.87, 16.96], [-1.77, 6.43, 16.96], [-1.77, 5.73, 19.01], [1.77, 3.57, 19.01], [0.0, 2.87, 20.03], [0.0, 0.7, 20.03], [0.0, 5.73, 22.07], [0.0, 9.29, 22.07], [1.77, 2.87, 23.1], [-1.77, 6.43, 23.1], [-1.78, 5.75, 25.15], [1.79, 3.56, 25.14], [0.01, 2.85, 26.12], [-0.02, 0.69, 26.15], [0.05, 5.74, 28.22], [0.01, 9.3, 28.24], [-1.71, 8.31, 28.97], [-1.81, 6.25, 29.14], [1.77, 5.55, 7.04], [-1.77, 3.54, 6.75], [0.0, 8.6, 7.69], [-0.0, 6.45, 7.77], [-0.0, 11.44, 9.87], [-0.0, 3.56, 9.8], [-1.77, 2.89, 10.82], [1.77, 6.44, 10.83], [1.77, 5.73, 12.88], [-1.77, 3.57, 12.88], [0.0, 8.6, 13.9], [0.0, 6.43, 13.9], [0.0, 0.01, 15.94], [0.0, 3.57, 15.94], [-1.77, 2.87, 16.96], [1.77, 6.43, 16.96], [1.77, 5.73, 19.01], [-1.77, 3.57, 19.01], [0.0, 8.6, 20.03], [0.0, 6.43, 20.03], [0.0, 0.01, 22.07], [0.0, 3.57, 22.07], [-1.77, 2.87, 23.1], [1.77, 6.43, 23.1], [1.76, 5.73, 25.13], [-1.76, 3.58, 25.14], [0.03, 8.59, 26.15], [-0.0, 6.43, 26.14], [3.42, 5.74, 28.23], [0.12, 3.58, 28.18], [-1.67, 2.95, 29.15], [1.72, 6.58, 29.17], [-0.79, 7.24, 49.29], [1.56, 7.24, 48.6], [0.37, 1.52, 47.73], [1.58, 7.23, 46.13], [0.38, 1.51, 45.29], [-0.82, 7.24, 44.47], [0.4, 1.51, 42.85], [-0.8, 7.24, 42.01], [1.54, 7.24, 41.18], [-0.78, 7.24, 39.56], [1.56, 7.24, 38.72], [0.36, 1.51, 37.89], [1.58, 7.24, 36.26], [0.36, 1.53, 35.41], [-0.84, 7.28, 34.59], [0.34, 1.45, 32.93], [-0.86, 3.41, 31.75], [1.48, 6.75, 31.08], [-0.79, 3.42, 49.29], [1.56, 3.42, 48.6], [0.37, 9.15, 47.73], [1.58, 3.42, 46.13], [0.38, 9.14, 45.29], [-0.82, 3.42, 44.47], [0.4, 9.14, 42.85], [-0.8, 3.42, 42.01], [1.54, 3.42, 41.18], [-0.78, 3.42, 39.56], [1.56, 3.42, 38.72], [0.36, 9.14, 37.89], [1.58, 3.42, 36.26], [0.4, 9.14, 35.44], [-0.85, 3.41, 34.62], [0.5, 9.14, 32.89], [2.76, 5.28, 32.26], [1.53, 3.47, 31.78], [2.75, 5.33, 49.29], [-1.98, 5.33, 48.6], [0.37, 5.33, 47.73], [-1.96, 5.33, 46.13], [0.38, 5.33, 45.29], [2.72, 5.33, 44.47], [0.4, 5.33, 42.85], [2.74, 5.33, 42.01], [-2.0, 5.33, 41.18], [2.76, 5.33, 39.56], [-1.98, 5.33, 38.72], [0.36, 5.33, 37.89], [-1.96, 5.33, 36.26], [0.35, 5.32, 35.41], [2.72, 5.3, 34.61], [0.33, 5.4, 32.99], [-0.8, 7.3, 32.19], [-1.98, 5.62, 31.01]], "largest_force_eV_per_A": 0.047}, "notes_on_the_results": {"warnings": ["r²SCAN all but closes InN's gap, so its edges are less sure."]}, "run_times": ["structure search with the learned potential PET-MAD and D3 (118 atoms): 249 s on 16 vCPUs (AMD EPYC).", "r²SCAN+rVV10 potentials and edges of a bulk crystal in our DFT code, 2 runs (3 to 4 atoms): 4 to 6 s each on 16 vCPUs (AMD EPYC).", "HSE06 band edges of a bulk crystal in our DFT code, 2 runs (3 to 4 atoms): 5 to 6 s each on 16 vCPUs (AMD EPYC).", "r²SCAN+rVV10 relaxation of a slab in our DFT code, 3 runs (54 to 118 atoms): 34 to 243 s each on 16 vCPUs (AMD EPYC, Intel Xeon).", "r²SCAN+rVV10 single point of a slab in our DFT code, 3 runs (54 to 118 atoms): 13 to 105 s each on 16 vCPUs (AMD EPYC)."]}